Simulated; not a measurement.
{"property": "nucleation of a metal on a surface: a small cluster, flat against heaped", "metal": "Rh", "atoms": 4, "substrate": "Mo(110)", "series": ["Rh clusters on Mo(110), by the number of atoms", "Clusters of 4 atoms on Mo(110), by the metal", "Clusters of 4 Rh atoms, by the substrate"], "slab": "The slab was cut from the bulk crystal, and its lowest 48 atoms are held. Its cell has 96 atoms.", "method": "Plane-wave PAW DFT, with a dipole correction, a 3×3 k-mesh and 0.15 eV of Gaussian smearing, from which the energies are extrapolated to none. r²SCAN+rVV10 (cutoff 450 eV) chose the structures. RPBE (420 eV) and PBEsol (420 eV) relaxed those again wherever they give a value, with no wider search. Each of these has its own lattice constant. In the DFT code each final energy had a search for lower electronic states with collinear spins, which doesn't try every magnetic order. There is no spin–orbit, zero-point or thermal term, and no vibrations were calculated. The free atom is in each method's lowest state, which needn't be the real atom's.", "search": "The learned potentials PET-MAD-S v1.6.0 and PET-OMat-S v1.0.0 (with D3) relaxed 200 random, grown and altered starts, and any that split or came within 4.3 Å of its periodic image was dropped. r²SCAN+rVV10 at 450 eV on a 2×2 k-mesh shifted off Γ began to relax 13 of their low structures, and went on with 5, of which 2 had the full settings. A potential also chose some of the relaxations' steps, but every structure here ends on DFT's own forces (at most 0.06 eV/Å, or 0.08 in the other relaxed methods).", "definitions": "A cluster is heaped if an atom sits on top of others, or stands over 1.2 Å above one and clearly further from the slab, so an upright one counts. Any other is called flat, and can be tilted, puckered or even three-dimensional. Either may be a saddle. One under which a bond of the slab has parted counts apart, as reacted. Reactions, alloying and defects weren't searched for. But for their difference, the energies are of the lower of flat and heaped, and a positive binding is a gain.", "known_errors": "This method missed our own marks against measurements. In r²SCAN+rVV10, dimers' binding on metals had a median error of 47% (0.09 eV; always guessing the measured median gives 34%), too strong in 6 of 14, with the right sign in 10 of 11 changes over 0.1 eV. Lone atoms' binding, nearly all on metals, had a median error of 26% (0.53 eV; always guessing the measured median gives 15%), too strong in 21 of 26, with the right sign in 48 of 62 changes over 0.1 eV. Whether the flat cluster of six is the lower gave the observed wetting in 50 of 59 pairs, and wrongly said 'wets' in 9 and 'does not wet' in 0, while guessing that metals alone are wetted gets 50. No nitride, silica or passivated face was among these. A search of twice the effort from another seed, on 25 random pairs of this sort, ended over 0.1 eV lower for 8 of 129 structures and as much higher for 1 (by at most 1.2 eV, or 11% of that one's binding against free atoms). It found 6 forms that the first hadn't, and missed 3. With a denser mesh (and a metal one layer thicker) or a wider sheet, the binding per atom of 12 clusters of four against free atoms moved by at most 0.09 eV (2%). Heaped less flat moved by at most 0.11 eV (10% of its mean size), but for one case whose new search missed the lowest heap, by 2.0 eV.", "energies_eV": {"heaped less flat, for the whole cluster (positive if flat is lower)": {"r²SCAN+rVV10": 2.94, "RPBE": 2.68, "PBEsol": 2.82}, "binding per atom, against lone adatoms": {"r²SCAN+rVV10": 0.14, "RPBE": 0.08, "PBEsol": 0.17}, "binding of the last atom, against a lone adatom": {"r²SCAN+rVV10": 0.28, "RPBE": 0.19, "PBEsol": 0.31}, "energy per atom over the bulk metal": {"r²SCAN+rVV10": -0.35, "RPBE": -0.54, "PBEsol": -0.28}, "binding per atom, against free atoms": {"r²SCAN+rVV10": 6.13, "RPBE": 5.53, "PBEsol": 6.96}, "binding against two clusters, of 2 and 2 atoms": {"r²SCAN+rVV10": 0.45, "RPBE": 0.33, "PBEsol": 0.46}}, "agreement_on_the_sign": {"heaped less flat, for the whole cluster (positive if flat is lower)": "all 3 methods agree", "binding per atom, against lone adatoms": "all 3 methods agree"}, "structures_in_r²SCAN+rVV10": {"surface_cell_ang": [[10.89, -7.7], [7.26, 10.27]], "flat": {"shape": "a line", "raised_atoms": 0, "distances_between_neighbours_ang": [2.76, 2.79, 2.79], "each_atom's_nearest_in_the_slab_ang": ["Mo 2.42, Mo 2.49, Mo 2.78", "Mo 2.46, Mo 2.47, Mo 2.79, Mo 2.82", "Mo 2.46, Mo 2.47, Mo 2.79, Mo 2.82", "Mo 2.42, Mo 2.49, Mo 2.78"], "heights_over_the_clean_slab's_highest_atom_but_H_ang": [1.86, 1.86, 1.86, 1.86], "largest_move_of_a_slab_atom_but_H_ang": 0.16, "bader_charge_e": -2.4, "atoms'_Hirshfeld_moments_muB": [0.0, 0.0, 0.0, 0.0], "moment_of_the_cell_muB": 0.0, "work_function_eV": 4.44, "binding_within_the_cluster_lifted_off_and_frozen_eV": 4.45, "binding_of_that_frozen_cluster_to_the_slab_eV": 20.08, "distance_to_its_periodic_image_ang": 8.2, "atoms_from_its_middle_ang": ["Rh -1.35 3.94 0.00", "Rh -0.47 1.30 0.00", "Rh 0.47 -1.30 0.00", "Rh 1.36 -3.94 0.00"], "nearest_slab_atoms_ang": ["Mo -0.42 5.23 -1.82", "Mo 0.42 -5.23 -1.82", "Mo -1.39 -0.13 -1.77", "Mo 1.39 0.13 -1.78", "Mo -0.49 -2.69 -1.80", "Mo 0.49 2.69 -1.80", "Mo 2.29 -2.47 -1.78", "Mo -2.29 2.47 -1.78", "Mo 3.14 -5.08 -1.79", "Mo -3.14 5.08 -1.79"]}, "heaped": {"shape": "three-dimensional", "raised_atoms": 1, "distances_between_neighbours_ang": [2.46, 2.46, 2.58, 2.74, 2.74], "each_atom's_nearest_in_the_slab_ang": ["Mo 3.47", "Mo 2.47, Mo 2.47, Mo 2.64", "Mo 2.41, Mo 2.50, Mo 2.71", "Mo 2.41, Mo 2.50, Mo 2.71"], "heights_over_the_clean_slab's_highest_atom_but_H_ang": [3.56, 1.87, 1.86, 1.86], "largest_move_of_a_slab_atom_but_H_ang": 0.14, "bader_charge_e": -1.72, "atoms'_Hirshfeld_moments_muB": [0.5, 0.0, 0.1, 0.1], "moment_of_the_cell_muB": 0.6, "work_function_eV": 4.56, "binding_within_the_cluster_lifted_off_and_frozen_eV": 8.38, "binding_of_that_frozen_cluster_to_the_slab_eV": 13.21, "distance_to_its_periodic_image_ang": 9.1, "atoms_from_its_middle_ang": ["Rh -0.33 0.23 1.28", "Rh 1.26 -0.89 -0.42", "Rh -1.48 -1.11 -0.43", "Rh 0.55 1.77 -0.43"], "nearest_slab_atoms_ang": ["Mo -2.24 -2.43 -2.30", "Mo 1.54 2.92 -2.30", "Mo 2.46 0.32 -2.20", "Mo 0.52 -2.43 -2.20", "Mo -0.34 0.24 -2.19", "Mo -1.23 2.78 -2.20", "Mo -3.03 0.23 -2.20", "Mo 3.21 -2.27 -2.20"]}}, "lone_adatom": {"binding_against_the_free_atom_eV": {"r²SCAN+rVV10": 5.99, "RPBE": 5.45, "PBEsol": 6.79}, "in_r²SCAN+rVV10": {"each_atom's_nearest_in_the_slab_ang": ["Mo 2.43, Mo 2.43"], "heights_over_the_clean_slab's_highest_atom_but_H_ang": [1.83], "largest_move_of_a_slab_atom_but_H_ang": 0.09, "bader_charge_e": -0.66, "atoms'_Hirshfeld_moments_muB": [0.0], "moment_of_the_cell_muB": 0.0, "work_function_eV": 4.6}}, "free_atom's_unpaired_electrons": {"r²SCAN+rVV10": 3.0, "RPBE": 3.0, "PBEsol": 3.0}, "bulk_metal_cohesive_energy_eV": {"r²SCAN+rVV10": 5.79, "RPBE": 4.99, "PBEsol": 6.68}, "clean_slab_in_r²SCAN+rVV10": {"work_function_eV": 4.75}, "other_runs": "Those of the lone adatom, the clean slab and the other references are in this pair's record of two atoms, and each smaller cluster's in its own.", "run_times": ["search for a cluster's structures on the learned potential PET-MAD-S v1.6.0 (100 atoms): 603 s on 8 vCPUs (AMD EPYC).", "search for a cluster's structures on the learned potential PET-OMat-S v1.0.0 (100 atoms): 318 s on 8 vCPUs (AMD EPYC).", "r²SCAN+rVV10 points of a first look at a cluster (first steps chosen on PET-MAD-S v1.6.0, corrected to them), in the DFT code, 5 runs (100 atoms): 268 to 791 s each on 16 vCPUs (AMD EPYC, Intel Xeon).", "r²SCAN+rVV10 points of a first look at a cluster (first steps chosen on PET-OMat-S v1.0.0, corrected to them), in the DFT code, 8 runs (100 atoms): 316 to 678 s each on 16 vCPUs (AMD EPYC, Intel Xeon).", "r²SCAN+rVV10 points that relax a cluster (first steps chosen on PET-MAD-S v1.6.0, corrected to them), in the DFT code, 2 runs (100 atoms): 200 to 344 s each on 8 vCPUs (Intel Xeon).", "r²SCAN+rVV10 points that relax a cluster (first steps chosen on PET-OMat-S v1.0.0, corrected to them), in the DFT code, 3 runs (100 atoms): 949 to 2,362 s each on 16 vCPUs (AMD EPYC, Intel Xeon).", "r²SCAN+rVV10 points that relax a cluster, with the search for lower states (first steps chosen on PET-MAD-S v1.6.0, corrected to them), in the DFT code (100 atoms): 587 s on 32 vCPUs (AMD EPYC).", "r²SCAN+rVV10 points that relax a cluster, with the search for lower states (first steps chosen on PET-OMat-S v1.0.0, corrected to them), in the DFT code (100 atoms): 1,245 s on 32 vCPUs (AMD EPYC).", "RPBE points that relax a cluster, with the search for lower states (first steps chosen on PET-MAD-S v1.6.0, corrected to them), in the DFT code (100 atoms): 176 s on 32 vCPUs (AMD EPYC).", "PBEsol points that relax a cluster, with the search for lower states (first steps chosen on PET-MAD-S v1.6.0, corrected to them), in the DFT code (100 atoms): 400 s on 32 vCPUs (Intel Xeon).", "r²SCAN+rVV10 single points of a cluster lifted off its slab, with the search for lower states, in the DFT code, 2 runs (4 atoms): 158 to 2,970 s each on 8 vCPUs (AMD EPYC, Intel Xeon).", "RPBE points that relax a cluster, with the search for lower states (first steps chosen on PET-OMat-S v1.0.0, corrected to them), in the DFT code (100 atoms): 415 s on 32 vCPUs (AMD EPYC).", "PBEsol points that relax a cluster, with the search for lower states (first steps chosen on PET-OMat-S v1.0.0, corrected to them), in the DFT code (100 atoms): 263 s on 32 vCPUs (AMD EPYC)."]}